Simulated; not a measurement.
{"property": "how strain changes a point defect's energies", "host": "monoclinic HfO2", "formula": "HfO2", "defect": "F on a site of O", "symbol": "F_O", "method": "Plane-wave PAW DFT, in a supercell of 144 sites with one k-point away from Γ, Gaussian smearing of 0.01 eV and no symmetry, at 0 K and without vibrations, dispersion or spin–orbit coupling. Each charge starts from its own lowest site, structure and spin, which a search of many sites, rebonded shapes and random moves had found in r²SCAN and HSE06, without strain and with an older build. HSE06 relaxed the atoms to 0.005 eV/Å without strain, and to 0.01 at each strain of the series. DD-r²SCAN, r²SCAN and HSEsol each moved the atoms again, without strain. Each method has its own lattice and elastic constants, and its cutoff's middle is 510 eV in HSE06, 570 eV in DD-r²SCAN, 570 eV in r²SCAN and 570 eV in HSEsol. DD-r²SCAN is a dielectric-dependent global hybrid on r²SCAN, whose 22.0% of exact exchange is the inverse of r²SCAN's optical permittivity. Each relaxed cell was searched for lower electronic states, with an open shell's net spin held. A strained one starts from the unstrained structure and magnetic order, so another form may come lower under strain. Dipoles come from the stress less the perfect supercell's, averaged over the defect's own symmetry. Charged formation energies have Kumagai and Oba's correction, with r²SCAN's static permittivity and its slope in the strain. Their dipoles take the band edge's own slope, in place of the program's estimated offset.", "known_error": "Against measurements, and as a share of their mean size, HSE06 missed the volumes of 12 dopants in Si, Ge, GaAs and diamond by 20% on average, the pressure shifts of 16 levels in Si, Ge, GaAs and InP by 19%, and the traceless dipoles of 6 defects in Si and diamond by 26%, with every clear sign right. Most of those levels' shifts are largely the band's own. No other host was checked, and so no oxide or nitride.", "definitions": "Strain and stress are positive in tension. The conventional cell's a lies along x and its b in the plane of x and y, and tensors are listed as xx, yy, zz, yz, xz and xy. The elastic dipole is minus the formation energy's slope in the strain, with the atoms' chemical potentials fixed. The relaxation volume is that energy's slope in the pressure, where 1 Å³ is 6.24 meV/GPa. It's the crystal's change of volume at a fixed number of sites. An atom's listed neighbours are only its nearest, and may leave out bonds that are over about a tenth longer. A charged defect's values depend on where its electrons go, and have the Fermi level tied to the valence band's top unless they name the conduction band. Where a strain splits either edge, dipoles and slopes take its mean, while the series takes the highest valence state and the lowest conduction one. Under biaxial strain the crystal is a film on the named plane with a free face, and under uniaxial stress a bar along the named direction with free sides, both by linear elasticity. The values hold only for the printed form and its copies under the host's symmetry. Any form on an unlike site or along an unlike bond wasn't strained, though it can lie close in energy and have slopes of the other sign.", "notes": ["All the methods share a supercell and k-point that needn't have the host's symmetry. Where an unpaired electron has nearly equal orbitals to choose from, that can pick one or turn the dipole.", "r²SCAN has no value for the charge 0, since a carrier spread over the supercell."], "host_crystal": {"space_group": "P2_1/c", "a_b_c_Å": {"HSE06": [5.127, 5.174, 5.302], "DD-r²SCAN": [5.102, 5.164, 5.274], "r²SCAN": [5.113, 5.182, 5.295], "HSEsol": [5.083, 5.153, 5.247]}, "β_in_HSE06_degrees": 99.6, "volume_per_atom_Å3": {"HSE06": 11.56, "DD-r²SCAN": 11.42, "r²SCAN": 11.53, "HSEsol": 11.3}, "bulk_modulus_GPa": {"HSE06": 209, "DD-r²SCAN": 202, "r²SCAN": 195, "HSEsol": 197}, "elastic_constants_in_HSE06_GPa": {"C11": 358, "C12": 180, "C13": 107, "C15": 45, "C22": 421, "C23": 174, "C25": -9, "C33": 305, "C35": 2, "C44": 97, "C46": -11, "C55": 101, "C66": 141}, "band_gap_eV": {"HSE06": 5.72, "DD-r²SCAN": 6.59, "r²SCAN": 4.59, "HSEsol": 5.64}, "gap_under_pressure_meV_per_GPa": {"HSE06": 0.4, "DD-r²SCAN": 7.8, "r²SCAN": 5.4, "HSEsol": 11.3}, "dipole_to_add_per_unit_charge_for_the_conduction_band_in_HSE06_eV": [0.9, 1.7, -2.1, 0.0, -2.7, 0.0]}, "states": [{"charge": 1, "net_spin_μB": 0, "structure_in_HSE06": {"point_group_within_0.1_Å": "1", "in_words": "One F has 3 Hf at 2.15 to 2.28 Å and 2 O at 2.48 to 2.54 Å, and lies on a site of O, which in the perfect crystal has 3 neighbours at a mean 2.08 Å.", "nearest_atoms_Å": ["F 0.00 0.00 0.00", "Hf 1.79 1.17 0.27", "Hf -1.32 -1.58 0.74", "Hf -0.82 0.73 -2.00", "O -2.26 -0.45 -0.93", "O 0.92 1.75 -1.59"]}, "Bader_charges_and_volumes_in_HSE06": "F -0.82 e and 11.4 Å³; the perfect host's Hf +2.77 e and 9.8 Å³; the perfect host's O -1.39 e and 12.5 Å³", "elastic_dipole_eV": {"HSE06": [-1.5, 1.8, 1.7, -0.5, 0.8, 2.4], "DD-r²SCAN": [-2.1, 1.8, 0.6, -0.5, 1.0, 2.4], "r²SCAN": [-1.8, 1.8, 0.9, -0.4, 0.9, 2.3], "HSEsol": [-2.3, 1.9, 0.2, -0.5, 1.1, 2.4]}, "relaxation_volume_Å3": {"HSE06": 0.2, "DD-r²SCAN": -0.5, "r²SCAN": -0.3, "HSEsol": -0.9}, "relaxation_volume_with_the_Fermi_level_at_the_conduction_band_Å3": {"HSE06": 0.3, "DD-r²SCAN": 0.7, "r²SCAN": 0.6, "HSEsol": 0.9}, "slopes_of_the_formation_energy": {"meV_per_%_of_biaxial_strain": {"(0 0 1)": {"HSE06": 15, "DD-r²SCAN": 12, "r²SCAN": 11, "HSEsol": 8}}, "meV_per_%_of_strain_under_uniaxial_stress": {"[1 0 0]": {"HSE06": 28, "DD-r²SCAN": 33, "r²SCAN": 30, "HSEsol": 36}}}}, {"charge": 0, "net_spin_μB": 1, "structure_in_HSE06": {"point_group_within_0.04_Å": "1", "in_words": "One F has 3 Hf at 2.18 to 2.26 Å and 2 O at 2.48 to 2.54 Å, and lies on a site of O, which in the perfect crystal has 3 neighbours at a mean 2.08 Å. The largest moments, in μB, are 0.32 on Hf.", "nearest_atoms_Å": ["F 0.00 0.00 0.00", "Hf -1.29 -1.60 0.73", "Hf 1.83 1.23 0.23", "Hf -0.80 0.70 -2.00", "O -2.25 -0.47 -0.93", "O 0.94 1.72 -1.61"]}, "Bader_charges_and_volumes_in_HSE06": "F -0.82 e and 11.5 Å³", "elastic_dipole_eV": {"HSE06": [2.9, 1.1, 2.5, 0.6, -2.3, 0.3], "DD-r²SCAN": [3.2, 0.8, 3.2, 0.7, -2.7, 0.0], "HSEsol": [2.9, 1.0, 2.7, 0.6, -2.5, 0.4]}, "relaxation_volume_Å3": {"HSE06": 2.2, "DD-r²SCAN": 3.0, "HSEsol": 2.8}, "slopes_of_the_formation_energy": {"meV_per_%_of_biaxial_strain": {"(0 0 1)": {"HSE06": -25, "DD-r²SCAN": -16, "HSEsol": -20}}, "meV_per_%_of_strain_under_uniaxial_stress": {"[1 0 0]": {"HSE06": -33, "DD-r²SCAN": -40, "HSEsol": -36}}}}, {"charge": -1, "net_spin_μB": 0, "structure_in_HSE06": {"point_group_within_0.1_Å": "1", "in_words": "One F has 3 Hf at 2.16 to 2.27 Å and 2 O at 2.48 to 2.53 Å, and lies on a site of O, which in the perfect crystal has 3 neighbours at a mean 2.08 Å. The host's other largest moves are O by 0.33 Å.", "nearest_atoms_Å": ["F 0.00 0.00 0.00", "Hf -1.26 -1.59 0.73", "Hf 1.85 1.30 0.18", "Hf -0.79 0.69 -1.99", "O -2.24 -0.48 -0.93", "O 0.96 1.67 -1.64", "O 3.57 2.14 -0.83"]}, "Bader_charges_and_volumes_in_HSE06": "F -0.82 e and 11.5 Å³", "elastic_dipole_eV": {"HSE06": [8.3, 3.1, 2.0, 1.8, -4.2, -0.2], "DD-r²SCAN": [9.4, 3.0, 4.0, 2.0, -4.7, -0.2], "r²SCAN": [7.6, 2.3, 3.2, 1.4, -4.7, -0.2], "HSEsol": [9.0, 2.4, 4.6, 1.7, -4.9, -0.3]}, "relaxation_volume_Å3": {"HSE06": 4.2, "DD-r²SCAN": 5.8, "r²SCAN": 5.0, "HSEsol": 6.3}, "relaxation_volume_with_the_Fermi_level_at_the_conduction_band_Å3": {"HSE06": 4.1, "DD-r²SCAN": 4.6, "r²SCAN": 4.1, "HSEsol": 4.5}, "slopes_of_the_formation_energy": {"meV_per_%_of_biaxial_strain": {"(0 0 1)": {"HSE06": -110, "DD-r²SCAN": -99, "r²SCAN": -83, "HSEsol": -84}}, "meV_per_%_of_strain_under_uniaxial_stress": {"[1 0 0]": {"HSE06": -88, "DD-r²SCAN": -103, "r²SCAN": -88, "HSEsol": -102}}}}], "levels": [{"transition": "(+1/0)", "above_the_valence_band_eV": {"HSE06": 5.52, "DD-r²SCAN": 6.08, "HSEsol": 5.53}, "growth_of_its_distance_from_the_valence_band_meV_per_GPa": {"HSE06": 13, "DD-r²SCAN": 22, "HSEsol": 23}, "growth_of_its_distance_from_the_conduction_band_meV_per_GPa": {"HSE06": -12, "DD-r²SCAN": -14, "HSEsol": -12}}, {"transition": "(0/-1)", "above_the_valence_band_eV": {"HSE06": 5.62, "DD-r²SCAN": 6.21, "HSEsol": 5.62}, "growth_of_its_distance_from_the_valence_band_meV_per_GPa": {"HSE06": 12, "DD-r²SCAN": 18, "HSEsol": 22}, "growth_of_its_distance_from_the_conduction_band_meV_per_GPa": {"HSE06": -12, "DD-r²SCAN": -10, "HSEsol": -10}}], "agreement_of_the_methods": "Each of the defect's volumes and slopes has 3 to 4 methods. Of the 15 that aren't close to zero, they differ on the sign of 1 (the volume of the charge +1), and their range is a median 25% of the largest size. They agree on the order of the charges' volumes.", "series_in_HSE06": {"hydrostatic_pressure": {"volume_change_%": [-1.5, 0.0, 1.5], "pressure_GPa": [3.05, 0.0, -3.16], "band_gap_eV": [5.732, 5.718, 5.723], "charge_+1": {"change_in_formation_energy_meV": [-3, 0, -14], "the_same_at_the_conduction_band_meV": [11, 0, -10], "mean_distance_from_F_to_its_3_nearest_Hf_Å": [2.199, 2.208, 2.219]}, "charge_0": {"change_in_formation_energy_meV": [46, 0, -42], "mean_distance_from_F_to_its_3_nearest_Hf_Å": [2.209, 2.218, 2.229]}, "charge_-1": {"change_in_formation_energy_meV": [95, 0, -71], "mean_distance_from_F_to_its_3_nearest_Hf_Å": [2.216, 2.226, 2.238]}, "(+1/0)_above_the_valence_band_eV": [5.571, 5.522, 5.495], "(0/-1)_above_the_valence_band_eV": [5.673, 5.625, 5.595]}, "biaxial_strain_on_(0 0 1)": {"strain_%": [-2.0, -1.0, 0.0, 1.0, 2.0], "stress_GPa": [-8.91, -4.41, 0.0, 4.24, 8.28], "volume_change_per_unit_strain": 1.08, "band_gap_eV": [5.882, 5.782, 5.718, 5.67, 5.63], "rise_of_the_valence_top_beyond_its_mean_slope_meV": [-37, -8, 0, -7, -28], "charge_+1": {"change_in_formation_energy_meV": [-70, -24, 0, 8, 1], "the_same_at_the_conduction_band_meV": [93, 40, 0, -40, -87], "mean_distance_from_F_to_its_3_nearest_Hf_Å": [2.189, 2.198, 2.208, 2.219, 2.23]}, "charge_0": {"change_in_formation_energy_meV": [28, 20, 0, -32, -76], "mean_distance_from_F_to_its_3_nearest_Hf_Å": [2.201, 2.209, 2.218, 2.228, 2.239]}, "charge_-1": {"change_in_formation_energy_meV": [231, 111, 0, -109, -216], "mean_distance_from_F_to_its_3_nearest_Hf_Å": [2.207, 2.216, 2.226, 2.237, 2.249]}, "(+1/0)_above_the_valence_band_eV": [5.62, 5.565, 5.522, 5.482, 5.445], "(0/-1)_above_the_valence_band_eV": [5.828, 5.717, 5.625, 5.548, 5.485]}, "uniaxial_stress_along_[1 0 0]": {"strain_%": [-1.0, 0.0, 1.0], "stress_GPa": [-2.48, 0.0, 2.59], "volume_change_per_unit_strain": 0.49, "band_gap_eV": [5.737, 5.718, 5.7], "charge_+1": {"change_in_formation_energy_meV": [-28, 0, 24], "the_same_at_the_conduction_band_meV": [-10, 0, 6], "mean_distance_from_F_to_its_3_nearest_Hf_Å": [2.206, 2.208, 2.21]}, "charge_0": {"change_in_formation_energy_meV": [33, 0, -33], "mean_distance_from_F_to_its_3_nearest_Hf_Å": [2.217, 2.218, 2.22]}, "charge_-1": {"change_in_formation_energy_meV": [90, 0, -87], "mean_distance_from_F_to_its_3_nearest_Hf_Å": [2.224, 2.226, 2.229]}, "(+1/0)_above_the_valence_band_eV": [5.583, 5.522, 5.465], "(0/-1)_above_the_valence_band_eV": [5.681, 5.625, 5.571]}}, "run_times": ["HSE06 relaxation and search for lower states of the perfect supercell, in the DFT code (144 atoms): 42 s on one H200.", "HSE06 relaxation and search for lower states, in the DFT code, 2 runs (144 atoms): 40 to 50 s each on one H100.", "HSE06 relaxations and searches for lower states under strain of the perfect supercell, in the DFT code, 2 runs (144 atoms): 76 to 92 s each on one H200.", "HSE06 relaxations and searches for lower states under strain of the perfect supercell, in the DFT code (144 atoms): 138 s on one H100.", "HSE06 relaxations and searches for lower states under strain, in the DFT code, 3 runs (144 atoms): 251 to 407 s each on one H200.", "HSE06 relaxation and search for lower states, in the DFT code (144 atoms): 64 s on one H200.", "DD-r²SCAN relaxation and search for lower states of the perfect supercell, in the DFT code (144 atoms): 56 s on one H200.", "DD-r²SCAN relaxation and search for lower states, in the DFT code, 2 runs (144 atoms): 66 to 96 s each on one H200.", "DD-r²SCAN relaxation and search for lower states, in the DFT code (144 atoms): 72 s on one H100.", "r²SCAN relaxation and search for lower states of the perfect supercell, in the DFT code (144 atoms): 178 s on 16 vCPUs (AMD EPYC).", "r²SCAN relaxation and search for lower states, in the DFT code, 3 runs (144 atoms): 125 to 353 s each on 16 vCPUs (AMD EPYC).", "HSEsol relaxation and search for lower states of the perfect supercell, in the DFT code (144 atoms): 58 s on one H100.", "HSEsol relaxation and search for lower states, in the DFT code, 2 runs (144 atoms): 61 to 78 s each on one H200.", "HSEsol relaxation and search for lower states, in the DFT code (144 atoms): 61 s on one H100."]}